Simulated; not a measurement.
{"material": "F-43m GaP(110) on R3m MoS₂(0001)", "family": "junctions of semiconductors and insulators", "design": {"substrate": "MoS2 R3m", "film": "GaP", "fit": 1}, "method": "One abrupt interface between two stoichiometric slabs in vacuum, at 0 K, with the film strained to the substrate. Indices are on the axes of each space group's standard setting. Each crystal was relaxed beforehand in r²SCAN+rVV10 in VASP. The learned potential PET-MAD ranked its faces and endings, and with D3 chose the arrangement, and but for magnetic metals and some other magnets set the film's thinning and inner displacements and each slab's far face, which DFT holds as they are. r²SCAN+rVV10 in our DFT code (PAW, 480 eV, dipole correction) relaxed up to 6 Å on each side of the interface, and the same atoms of each slab alone, for up to three pairs of endings. The values are those of the pair with the highest work of separation less the cost of its two cuts, which is the potential's less what the bare slabs gain in DFT. Band edges are those of the unstrained bulk crystals in HSE06, plus any spin–orbit shift from r²SCAN in VASP, lined up by the atoms' potentials in each slab's middle, and followed to the interface along any field there.", "check_against_measurements": {"summary": "The valence offsets were compared with published measurements on 103 pairs, whatever face was measured, and the conduction offsets on 40, many of them derived from measured gaps. They were 0.91 and 0.93 eV off (root mean square). Half of the valence offsets were within 0.38 eV, but 19 missed by over 1 eV, and the worst by 3.9 eV. Sorted afterwards, those with a face that is said to be made neutral by a partly filled plane, or with a warning of a field, did no better than predicting no change, and those with a gap of over 6 eV were about 1.2 eV off. The work and the dipole are unchecked. About a fifth of the library was added after this comparison: most of its magnets, ordered alloys and semimetals, every crystal of over 24 atoms, and those with Pr, Nd or a noble gas.", "properties": {"valence offset": {"bar": "missed, with a mean error in a change of 0.92 eV, against a bar of 0.35 and 1.76 for predicting no change", "least_change_taken_as_resolved": "0.95 eV"}, "conduction offset": {"bar": "missed, with a mean error in a change of 0.70 eV, against a bar of 0.35 and 1.42 for predicting no change", "least_change_taken_as_resolved": "0.95 eV"}}}, "known_limit": "Our DFT code often warns that a k-mesh, which is shifted off Γ, lacks the crystal's symmetry. For 107 bulk crystals with that warning, the HSE06 gaps were within 0.1 eV of VASP's. Its effect on the slabs is untested.", "warnings": ["Nothing tests how far the two crystals would react in time, or whether this interface could be grown. Other faces, endings or oxygen contents can give very different values."], "substrate": {"formula": "MoS2", "space_group": "R3m", "lattice_lengths_A": [3.178, 3.178, 18.608], "face": "(0001)", "cells_in_the_ending": 1, "outer_planes_before_relaxing": "S, Mo at 1.6 Å", "on_the_relaxed_bare_face": "each element's outermost atom lies at a depth of 0.0 Å for S and 1.6 Å for Mo", "hse06_gap_eV": 1.41, "r2scan_rvv10_gap_without_spin_orbit_coupling_eV": 1.02, "spin_orbit_coupling_included": true, "bare_ionisation_energy_eV": 5.74, "bare_electron_affinity_eV": 4.33}, "film": {"formula": "GaP", "space_group": "F-43m", "lattice_lengths_A": [5.434, 5.434, 5.434], "face": "(110)", "cells_in_the_ending": 1, "outer_planes_before_relaxing": "GaP, GaP at 1.9 Å", "on_the_relaxed_bare_face": "each element's outermost atom lies at a depth of 0.0 Å for P and 0.6 Å for Ga", "note": "The lattice lengths are the unstrained crystal's, and the bare levels the strained film's.", "hse06_gap_eV": 2.21, "r2scan_rvv10_gap_without_spin_orbit_coupling_eV": 1.79, "spin_orbit_coupling_included": true, "bare_ionisation_energy_eV": 5.8, "bare_electron_affinity_eV": 3.59}, "fit": "4 cells of GaP(110) on 10 of MoS₂(0001), with [001] along [10-10], in 87.4 Å² and 200 atoms; the film is strained by +3.4% and +1.3% in the plane and −0.8% along its normal", "values": {"valence_offset_eV": -0.14, "conduction_offset_eV": 0.66, "work_of_separation_J_per_m2": 0.26, "shortest_distance_across_A": 3.37, "interface_dipole_eV": -0.08, "alignment": "between types I and II, as the two valence edges are nearly level"}, "standard_errors": {}, "definitions": {"valence_offset_eV": "The film's valence edge less the substrate's.", "conduction_offset_eV": "The film's conduction edge less the substrate's.", "work_of_separation_J_per_m2": "The energy to part the interface into two relaxed slabs, with the film still strained.", "shortest_distance_across_A": "The shortest distance between an atom of the substrate and one of the film.", "interface_dipole_eV": "How far joining raises the film's levels against the substrate's, from where a common vacuum level puts them."}, "search": ["the learned potential PET-MAD, with D3's dispersion, relaxed 32 placings, and has a work of separation of 0.27 J/m² for this one", "MoS₂ ends, before relaxing and in one cell of its face, in S, Mo at 1.6 Å", "GaP ends, before relaxing and in one cell of its face, in GaP, GaP at 1.9 Å"], "other_endings": [], "bonding": "shortest distance across 3.37 Å (P–S, the film's atom first); contacts within 1.17 times their covalent radii and 0.7 Å of both atoms' shortest: none", "structure": {"cell_A": [[0.0, 5.504, 0.0], [-15.888, 0.0, 0.0], [0.0, 0.0, 56.0]], "symbols": "S Mo S S Mo S S Mo S S Mo S S Mo S S Mo S S Mo S S Mo S S Mo S S Mo S S Mo S S Mo S S Mo S S Mo S S Mo S S Mo S S Mo S S Mo S S Mo S S Mo S S Mo S S Mo S S Mo S S Mo S S Mo S S Mo S S Mo S S Mo S S Mo S S Mo S S Mo S S Mo S S Mo S S Mo S S Mo S S Mo S S Mo S S Mo S S Mo S S Mo S Ga P Ga P Ga P Ga P Ga P Ga P Ga P Ga P Ga P Ga P Ga P Ga P Ga P Ga P Ga P Ga P Ga P Ga P Ga P Ga P Ga P Ga P Ga P Ga P Ga P Ga P Ga P Ga P Ga P Ga P Ga P Ga P Ga P Ga P Ga P Ga P Ga P Ga P Ga P Ga P", "substrate_atoms": 120, "positions_from_the_learned_potential_A": [[-11.12, 0.93, 6.95], [-11.12, 2.76, 8.5], [-11.12, 0.93, 10.05], [-12.71, 0.0, 13.09], [-12.71, 1.83, 14.64], [-12.71, 0.0, 16.2], [-12.71, 1.83, 19.29], [-11.12, 0.92, 20.85], [-12.71, 1.83, 22.4], [-11.12, 0.91, 25.43], [-11.12, 2.74, 26.99], [-11.13, 0.91, 28.55], [-12.71, 3.68, 6.95], [-12.71, 0.01, 8.5], [-12.71, 3.68, 10.05], [-14.3, 2.75, 13.09], [-14.3, 4.59, 14.64], [-14.3, 2.75, 16.2], [-14.3, 4.59, 19.29], [-12.71, 3.67, 20.85], [-14.3, 4.59, 22.4], [-12.71, 3.65, 25.43], [-12.71, 5.49, 26.98], [-12.71, 3.67, 28.54], [-7.95, 0.93, 6.95], [-7.95, 2.76, 8.5], [-7.95, 0.93, 10.05], [-9.53, 0.0, 13.09], [-9.53, 1.83, 14.64], [-9.53, 0.0, 16.2], [-9.53, 1.83, 19.29], [-7.94, 0.92, 20.85], [-9.53, 1.83, 22.4], [-7.94, 0.91, 25.43], [-7.94, 2.74, 26.99], [-7.94, 0.91, 28.55], [-9.53, 3.68, 6.95], [-9.54, 0.01, 8.5], [-9.53, 3.68, 10.05], [-11.12, 2.75, 13.09], [-11.12, 4.59, 14.64], [-11.12, 2.75, 16.2], [-11.12, 4.59, 19.29], [-9.53, 3.67, 20.85], [-11.12, 4.59, 22.4], [-9.53, 3.66, 25.44], [-9.53, 5.5, 26.99], [-9.53, 3.68, 28.53], [-4.77, 0.93, 6.95], [-4.77, 2.76, 8.5], [-4.77, 0.93, 10.05], [-6.36, 0.0, 13.09], [-6.36, 1.83, 14.64], [-6.36, 0.0, 16.2], [-6.36, 1.83, 19.29], [-4.77, 0.92, 20.85], [-6.36, 1.83, 22.4], [-4.77, 0.9, 25.42], [-4.77, 2.73, 26.99], [-4.75, 0.89, 28.53], [-6.36, 3.68, 6.95], [-6.36, 0.01, 8.5], [-6.36, 3.68, 10.05], [-7.94, 2.75, 13.09], [-7.94, 4.59, 14.64], [-7.94, 2.75, 16.2], [-7.94, 4.59, 19.29], [-6.36, 3.67, 20.85], [-7.94, 4.59, 22.4], [-6.36, 3.66, 25.43], [-6.35, 5.49, 26.98], [-6.36, 3.67, 28.54], [-1.59, 0.93, 6.95], [-1.59, 2.76, 8.5], [-1.59, 0.93, 10.05], [-3.18, 0.0, 13.09], [-3.18, 1.83, 14.64], [-3.18, 0.0, 16.2], [-3.18, 1.83, 19.29], [-1.59, 0.92, 20.85], [-3.18, 1.83, 22.4], [-1.59, 0.9, 25.42], [-1.59, 2.73, 26.98], [-1.59, 0.88, 28.52], [-3.18, 3.68, 6.95], [-3.18, 0.01, 8.5], [-3.18, 3.68, 10.05], [-4.77, 2.75, 13.09], [-4.77, 4.59, 14.64], [-4.77, 2.75, 16.2], [-4.77, 4.59, 19.29], [-3.18, 3.67, 20.85], [-4.77, 4.59, 22.4], [-3.18, 3.64, 25.42], [-3.18, 5.48, 26.97], [-3.18, 3.65, 28.54], [-14.3, 0.93, 6.95], [-14.3, 2.76, 8.5], [-14.3, 0.93, 10.05], [-0.0, 0.0, 13.09], [-0.0, 1.83, 14.64], [-15.89, 0.0, 16.2], [-0.0, 1.83, 19.29], [-14.3, 0.92, 20.85], [-15.89, 1.83, 22.4], [-14.29, 0.9, 25.42], [-14.3, 2.73, 26.99], [-14.31, 0.89, 28.53], [-0.0, 3.68, 6.95], [-0.0, 0.01, 8.5], [-0.0, 3.68, 10.05], [-1.59, 2.75, 13.09], [-1.59, 4.59, 14.64], [-1.59, 2.75, 16.2], [-1.59, 4.59, 19.29], [-0.0, 3.67, 20.85], [-1.59, 4.59, 22.4], [-15.88, 3.64, 25.42], [-15.89, 5.48, 26.97], [-15.89, 3.65, 28.54], [-13.54, 0.62, 48.48], [-11.56, 5.01, 49.05], [-11.55, 3.75, 47.04], [-13.54, 2.41, 46.97], [-13.53, 0.98, 45.06], [-11.55, 5.13, 45.09], [-11.55, 3.75, 43.17], [-13.54, 2.4, 43.17], [-13.54, 1.0, 41.27], [-11.55, 5.15, 41.27], [-11.55, 3.75, 39.36], [-13.54, 2.4, 39.36], [-13.54, 1.0, 37.46], [-11.55, 5.15, 37.46], [-11.55, 3.74, 35.57], [-13.53, 2.38, 35.55], [-13.53, 1.0, 33.6], [-11.55, 5.16, 33.65], [-11.55, 3.39, 32.14], [-13.53, 2.27, 31.6], [-1.63, 0.62, 48.48], [-15.53, 5.01, 49.05], [-15.52, 3.75, 47.04], [-1.62, 2.41, 46.97], [-1.62, 0.98, 45.06], [-15.52, 5.13, 45.09], [-15.52, 3.75, 43.17], [-1.62, 2.4, 43.17], [-1.62, 1.0, 41.27], [-15.52, 5.15, 41.27], [-15.52, 3.75, 39.36], [-1.62, 2.4, 39.36], [-1.62, 1.0, 37.46], [-15.52, 5.15, 37.46], [-15.52, 3.74, 35.57], [-1.62, 2.38, 35.55], [-1.62, 1.0, 33.6], [-15.52, 5.16, 33.65], [-15.52, 3.4, 32.12], [-1.63, 2.27, 31.6], [-5.6, 0.62, 48.48], [-3.61, 5.01, 49.05], [-3.61, 3.75, 47.04], [-5.59, 2.41, 46.97], [-5.59, 0.98, 45.06], [-3.61, 5.13, 45.09], [-3.61, 3.75, 43.17], [-5.59, 2.4, 43.17], [-5.59, 1.0, 41.27], [-3.61, 5.15, 41.27], [-3.61, 3.75, 39.36], [-5.59, 2.4, 39.36], [-5.59, 1.0, 37.46], [-3.61, 5.15, 37.46], [-3.6, 3.74, 35.57], [-5.59, 2.39, 35.55], [-5.59, 1.0, 33.6], [-3.61, 5.17, 33.65], [-3.62, 3.4, 32.12], [-5.61, 2.27, 31.6], [-9.57, 0.62, 48.48], [-7.58, 5.01, 49.05], [-7.58, 3.75, 47.04], [-9.56, 2.41, 46.97], [-9.56, 0.98, 45.06], [-7.58, 5.13, 45.09], [-7.58, 3.75, 43.17], [-9.56, 2.4, 43.17], [-9.56, 1.0, 41.27], [-7.58, 5.15, 41.27], [-7.58, 3.75, 39.36], [-9.56, 2.4, 39.36], [-9.56, 1.0, 37.46], [-7.58, 5.15, 37.46], [-7.58, 3.74, 35.57], [-9.56, 2.38, 35.55], [-9.56, 1.0, 33.6], [-7.58, 5.17, 33.65], [-7.59, 3.39, 32.14], [-9.57, 2.26, 31.58]], "relaxed_positions_A": [[-11.12, 0.93, 6.95], [-11.12, 2.76, 8.5], [-11.12, 0.93, 10.05], [-12.71, 0.0, 13.09], [-12.71, 1.83, 14.64], [-12.71, 0.0, 16.2], [-12.71, 1.83, 19.29], [-11.12, 0.92, 20.85], [-12.71, 1.83, 22.4], [-11.12, 0.92, 25.44], [-11.12, 2.75, 27.0], [-11.13, 0.91, 28.56], [-12.71, 3.68, 6.95], [-12.71, 0.01, 8.5], [-12.71, 3.68, 10.05], [-14.3, 2.75, 13.09], [-14.3, 4.59, 14.64], [-14.3, 2.75, 16.2], [-14.3, 4.59, 19.29], [-12.71, 3.67, 20.85], [-14.3, 4.59, 22.4], [-12.71, 3.66, 25.45], [-12.71, 5.5, 26.99], [-12.71, 3.67, 28.55], [-7.95, 0.93, 6.95], [-7.95, 2.76, 8.5], [-7.95, 0.93, 10.05], [-9.53, 0.0, 13.09], [-9.53, 1.83, 14.64], [-9.53, 0.0, 16.2], [-9.53, 1.83, 19.29], [-7.94, 0.92, 20.85], [-9.53, 1.83, 22.4], [-7.94, 0.92, 25.44], [-7.94, 2.75, 27.0], [-7.94, 0.91, 28.56], [-9.53, 3.68, 6.95], [-9.54, 0.01, 8.5], [-9.53, 3.68, 10.05], [-11.12, 2.75, 13.09], [-11.12, 4.59, 14.64], [-11.12, 2.75, 16.2], [-11.12, 4.59, 19.29], [-9.53, 3.67, 20.85], [-11.12, 4.59, 22.4], [-9.53, 3.66, 25.45], [-9.53, 5.5, 26.99], [-9.53, 3.68, 28.55], [-4.77, 0.93, 6.95], [-4.77, 2.76, 8.5], [-4.77, 0.93, 10.05], [-6.36, 0.0, 13.09], [-6.36, 1.83, 14.64], [-6.36, 0.0, 16.2], [-6.36, 1.83, 19.29], [-4.77, 0.92, 20.85], [-6.36, 1.83, 22.4], [-4.77, 0.91, 25.44], [-4.77, 2.73, 27.0], [-4.76, 0.89, 28.54], [-6.36, 3.68, 6.95], [-6.36, 0.01, 8.5], [-6.36, 3.68, 10.05], [-7.94, 2.75, 13.09], [-7.94, 4.59, 14.64], [-7.94, 2.75, 16.2], [-7.94, 4.59, 19.29], [-6.36, 3.67, 20.85], [-7.94, 4.59, 22.4], [-6.36, 3.66, 25.45], [-6.35, 5.5, 26.99], [-6.36, 3.67, 28.55], [-1.59, 0.93, 6.95], [-1.59, 2.76, 8.5], [-1.59, 0.93, 10.05], [-3.18, 0.0, 13.09], [-3.18, 1.83, 14.64], [-3.18, 0.0, 16.2], [-3.18, 1.83, 19.29], [-1.59, 0.92, 20.85], [-3.18, 1.83, 22.4], [-1.59, 0.9, 25.43], [-1.59, 2.73, 27.0], [-1.59, 0.88, 28.53], [-3.18, 3.68, 6.95], [-3.18, 0.01, 8.5], [-3.18, 3.68, 10.05], [-4.77, 2.75, 13.09], [-4.77, 4.59, 14.64], [-4.77, 2.75, 16.2], [-4.77, 4.59, 19.29], [-3.18, 3.67, 20.85], [-4.77, 4.59, 22.4], [-3.18, 3.64, 25.45], [-3.18, 5.49, 26.98], [-3.18, 3.66, 28.55], [-14.3, 0.93, 6.95], [-14.3, 2.76, 8.5], [-14.3, 0.93, 10.05], [0.0, 0.0, 13.09], [0.0, 1.83, 14.64], [-15.89, 0.0, 16.2], [0.0, 1.83, 19.29], [-14.3, 0.92, 20.85], [-15.89, 1.83, 22.4], [-14.3, 0.91, 25.44], [-14.3, 2.73, 27.0], [-14.31, 0.89, 28.54], [-0.0, 3.68, 6.95], [-0.0, 0.01, 8.5], [-0.0, 3.68, 10.05], [-1.59, 2.75, 13.09], [-1.59, 4.59, 14.64], [-1.59, 2.75, 16.2], [-1.59, 4.59, 19.29], [0.0, 3.67, 20.85], [-1.59, 4.59, 22.4], [-15.89, 3.64, 25.45], [-15.89, 5.49, 26.98], [-15.88, 3.66, 28.56], [-13.54, 0.62, 48.49], [-11.56, 5.01, 49.07], [-11.55, 3.74, 47.06], [-13.54, 2.4, 46.99], [-13.54, 0.98, 45.07], [-11.55, 5.13, 45.1], [-11.55, 3.74, 43.19], [-13.54, 2.39, 43.19], [-13.54, 0.99, 41.28], [-11.55, 5.15, 41.28], [-11.55, 3.74, 39.38], [-13.54, 2.39, 39.38], [-13.54, 0.99, 37.47], [-11.55, 5.15, 37.47], [-11.55, 3.73, 35.58], [-13.54, 2.38, 35.56], [-13.54, 1.0, 33.61], [-11.55, 5.17, 33.66], [-11.55, 3.38, 32.16], [-13.53, 2.26, 31.61], [-1.63, 0.62, 48.49], [-15.53, 5.01, 49.07], [-15.52, 3.74, 47.06], [-1.62, 2.4, 46.99], [-1.62, 0.98, 45.07], [-15.52, 5.13, 45.1], [-15.52, 3.74, 43.19], [-1.62, 2.39, 43.19], [-1.62, 0.99, 41.28], [-15.52, 5.15, 41.28], [-15.52, 3.74, 39.38], [-1.62, 2.39, 39.38], [-1.62, 0.99, 37.47], [-15.52, 5.15, 37.47], [-15.52, 3.73, 35.58], [-1.62, 2.38, 35.56], [-1.62, 1.0, 33.61], [-15.52, 5.16, 33.66], [-15.52, 3.39, 32.15], [-1.62, 2.27, 31.62], [-5.6, 0.62, 48.49], [-3.61, 5.01, 49.07], [-3.61, 3.74, 47.06], [-5.59, 2.4, 46.99], [-5.59, 0.98, 45.07], [-3.61, 5.13, 45.1], [-3.61, 3.74, 43.19], [-5.59, 2.39, 43.19], [-5.59, 0.99, 41.28], [-3.61, 5.15, 41.28], [-3.61, 3.74, 39.38], [-5.59, 2.39, 39.38], [-5.59, 0.99, 37.47], [-3.61, 5.15, 37.47], [-3.61, 3.73, 35.58], [-5.59, 2.38, 35.56], [-5.59, 1.0, 33.61], [-3.61, 5.16, 33.66], [-3.61, 3.39, 32.15], [-5.6, 2.27, 31.61], [-9.57, 0.62, 48.49], [-7.59, 5.01, 49.07], [-7.58, 3.74, 47.06], [-9.57, 2.4, 46.99], [-9.56, 0.98, 45.07], [-7.58, 5.13, 45.1], [-7.58, 3.74, 43.19], [-9.56, 2.39, 43.19], [-9.56, 0.99, 41.28], [-7.58, 5.15, 41.28], [-7.58, 3.74, 39.38], [-9.56, 2.39, 39.38], [-9.56, 0.99, 37.47], [-7.58, 5.15, 37.47], [-7.58, 3.73, 35.58], [-9.57, 2.38, 35.56], [-9.57, 1.0, 33.61], [-7.58, 5.17, 33.66], [-7.59, 3.39, 32.16], [-9.57, 2.26, 31.6]], "largest_force_eV_per_A": 0.045}, "run_times": ["structure search with the learned potential PET-MAD and D3 (200 atoms): 343 s on 16 vCPUs (AMD EPYC).", "r²SCAN+rVV10 potentials and edges of a bulk crystal in our DFT code, 2 runs (2 to 3 atoms): 3 to 9 s each on 16 vCPUs (AMD EPYC).", "HSE06 band edges of a bulk crystal in our DFT code, 2 runs (2 to 3 atoms): 8 to 17 s each on 16 vCPUs (AMD EPYC, Intel Xeon).", "r²SCAN+rVV10 relaxation of a slab in our DFT code, 3 runs (80 to 200 atoms): 58 to 614 s each on 16 vCPUs (AMD EPYC).", "r²SCAN+rVV10 single point of a slab in our DFT code, 3 runs (80 to 200 atoms): 31 to 218 s each on 16 vCPUs (AMD EPYC)."]}